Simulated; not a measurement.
{"material": "Pnma MgB₄(001) on Pnma BaCO₃(100)", "family": "junctions of semiconductors and insulators", "design": {"substrate": "BaCO3", "film": "MgB4", "fit": 1}, "method": "One abrupt interface between two stoichiometric slabs in vacuum, at 0 K, with the film strained to the substrate. Indices are on the axes of each space group's standard setting. Each crystal was relaxed beforehand in r²SCAN+rVV10 in VASP. The learned potential PET-MAD ranked its faces and endings, and with D3 chose the arrangement, and but for magnetic metals and some other magnets set the film's thinning and inner displacements and each slab's far face, which DFT holds as they are. r²SCAN+rVV10 in our DFT code (PAW, 480 eV, dipole correction) relaxed up to 6 Å on each side of the interface, and the same atoms of each slab alone, for up to three pairs of endings. The values are those of the pair with the highest work of separation less the cost of its two cuts, which is the potential's less what the bare slabs gain in DFT. Band edges are those of the unstrained bulk crystals in HSE06, plus any spin–orbit shift from r²SCAN in VASP, lined up by the atoms' potentials in each slab's middle, and followed to the interface along any field there.", "check_against_measurements": {"summary": "The valence offsets were compared with published measurements on 103 pairs, whatever face was measured, and the conduction offsets on 40, many of them derived from measured gaps. They were 0.91 and 0.93 eV off (root mean square). Half of the valence offsets were within 0.38 eV, but 19 missed by over 1 eV, and the worst by 3.9 eV. Sorted afterwards, those with a face that is said to be made neutral by a partly filled plane, or with a warning of a field, did no better than predicting no change, and those with a gap of over 6 eV were about 1.2 eV off. The work and the dipole are unchecked. About a fifth of the library was added after this comparison: most of its magnets, ordered alloys and semimetals, every crystal of over 24 atoms, and those with Pr, Nd or a noble gas.", "properties": {"valence offset": {"bar": "missed, with a mean error in a change of 0.92 eV, against a bar of 0.35 and 1.76 for predicting no change", "least_change_taken_as_resolved": "0.95 eV"}, "conduction offset": {"bar": "missed, with a mean error in a change of 0.70 eV, against a bar of 0.35 and 1.42 for predicting no change", "least_change_taken_as_resolved": "0.95 eV"}}}, "warnings": ["Nothing tests how far the two crystals would react in time, or whether this interface could be grown. Other faces, endings or oxygen contents can give very different values."], "caution": "Some of these results are doubtful; see the notes after them.", "substrate": {"formula": "BaCO3", "space_group": "Pnma", "lattice_lengths_A": [6.271, 5.323, 8.919], "face": "(100)", "cells_in_the_ending": 1, "outer_planes_before_relaxing": "CO₃, Ba₂ at 1.0 Å, CO₃ at 2.1 Å", "on_the_relaxed_bare_face": "each element's outermost atom lies at a depth of 0.0 Å for C, 0.0 Å for O and 0.9 Å for Ba", "hse06_gap_eV": 6.26, "r2scan_rvv10_gap_without_spin_orbit_coupling_eV": 4.91, "spin_orbit_coupling_included": true, "bare_ionisation_energy_eV": 6.85, "bare_electron_affinity_eV": 0.58}, "film": {"formula": "MgB4", "space_group": "Pnma", "lattice_lengths_A": [5.467, 4.377, 7.393], "face": "(001)", "cells_in_the_ending": 1, "outer_planes_before_relaxing": "MgB₂, B₂ at 0.7 Å, B₂ at 1.6 Å, MgB₂ at 2.2 Å", "on_the_relaxed_bare_face": "each element's outermost atom lies at a depth of 0.0 Å for B and 0.0 Å for Mg", "note": "The lattice lengths are the unstrained crystal's, and the bare levels the strained film's.", "hse06_gap_eV": 0.67, "r2scan_rvv10_gap_without_spin_orbit_coupling_eV": 0.44, "spin_orbit_coupling_included": false, "bare_ionisation_energy_eV": 4.01, "bare_electron_affinity_eV": 3.34}, "fit": "2 cells of MgB₄(001) on 1 of BaCO₃(100), with [100] along [010], in 47.5 Å² and 180 atoms; the film is strained by +1.9% and −2.6% in the plane and +1.3% along its normal", "values": {"valence_offset_eV": 3.95, "conduction_offset_eV": -1.64, "work_of_separation_J_per_m2": 1.61, "shortest_distance_across_A": 1.42, "interface_dipole_eV": 1.11, "alignment": "straddling (type I), with the lower conduction edge in MgB₄ and the higher valence edge in MgB₄"}, "standard_errors": {}, "definitions": {"valence_offset_eV": "The film's valence edge less the substrate's.", "conduction_offset_eV": "The film's conduction edge less the substrate's.", "work_of_separation_J_per_m2": "The energy to part the interface into two relaxed slabs, with the film still strained.", "shortest_distance_across_A": "The shortest distance between an atom of the substrate and one of the film.", "interface_dipole_eV": "How far joining raises the film's levels against the substrate's, from where a common vacuum level puts them."}, "search": ["the learned potential PET-MAD, with D3's dispersion, relaxed 32 placings of 2 pairs of endings, and has a work of separation of 1.10 J/m² for this one", "BaCO₃ ends, before relaxing and in one cell of its face, in CO₃, Ba₂ at 1.0 Å, CO₃ at 2.1 Å", "MgB₄ ends, before relaxing and in one cell of its face, in MgB₂, B₂ at 0.7 Å, B₂ at 1.6 Å, MgB₂ at 2.2 Å"], "other_endings": ["in the same DFT with MgB₄ ending in B₂, MgB₂ at 0.6 Å, MgB₂ at 2.2 Å, B₂ at 2.8 Å, which ranks 0.60 J/m² behind: valence offset +3.99 eV, conduction offset −1.60 eV, dipole +1.51 eV and work of separation 0.81 J/m², with a bare ionisation energy of 4.37 eV for MgB₄ and B–O nearest across (its joined cell's furthest atom, of B, moved 0.52 Å; less sure, for next to no gap in the joined cell and states deep in a bare slab's gap)"], "bonding": "shortest distance across 1.42 Å (B–O, the film's atom first); contacts within 1.17 times their covalent radii and 0.7 Å of both atoms' shortest: B–O 2.1 per nm² at 1.42 Å, B–C 2.1 per nm² at 1.58 Å, Mg–O 4.2 per nm² at 2.00–2.02 Å, B–Ba 2.1 per nm² at 3.35 Å", "structure": {"cell_A": [[5.323, 0.0, 0.0], [0.0, 8.919, 0.0], [0.0, 0.0, 53.76]], "symbols": "O O C O Ba Ba O C O O O O C O Ba Ba O C O O C O O O Ba Ba O C O O O O C O Ba Ba O C O O O O C O Ba Ba O C O O C O O O Ba Ba O C O O B B Mg B B B B Mg B B B B Mg B B B B Mg B B B B Mg B B B B Mg B B B B Mg B B B B Mg B B B B Mg B B B B Mg B B B B Mg B B B B Mg B B B B Mg B B B B Mg B B B B Mg B B B B Mg B B B B Mg B B B B Mg B B B B Mg B B B B Mg B B B B Mg B B B B Mg B B B B Mg B B B B Mg B B", "substrate_atoms": 60, "positions_from_the_learned_potential_A": [[0.22, 1.58, 6.62], [2.45, 1.58, 6.64], [1.33, 2.24, 6.6], [1.34, 3.52, 6.61], [1.33, 8.27, 7.57], [3.99, 3.58, 7.47], [3.99, 8.02, 8.45], [3.99, 6.72, 8.46], [5.11, 6.09, 8.45], [2.87, 6.09, 8.43], [0.22, 2.82, 9.65], [2.45, 2.82, 9.66], [1.33, 2.18, 9.65], [1.33, 0.89, 9.7], [1.33, 5.2, 10.58], [3.99, 0.74, 10.68], [3.99, 5.34, 11.63], [3.99, 6.64, 11.68], [5.11, 7.28, 11.68], [2.87, 7.28, 11.68], [1.33, 2.28, 12.74], [0.21, 1.63, 12.74], [2.45, 1.63, 12.74], [1.33, 3.58, 12.79], [1.33, 8.17, 13.75], [3.99, 3.71, 13.8], [3.99, 8.04, 14.77], [3.99, 6.74, 14.82], [5.11, 6.09, 14.82], [2.87, 6.09, 14.82], [0.21, 2.82, 15.87], [2.45, 2.82, 15.87], [1.33, 2.18, 15.87], [1.33, 0.88, 15.92], [1.33, 5.21, 16.89], [3.99, 0.75, 16.94], [3.99, 5.34, 17.9], [3.99, 6.64, 17.95], [5.11, 7.28, 17.95], [2.87, 7.28, 17.95], [0.21, 1.63, 19.01], [2.45, 1.63, 19.01], [1.33, 2.28, 19.01], [1.33, 3.57, 19.09], [1.33, 8.16, 19.96], [4.0, 3.73, 19.97], [3.98, 8.03, 21.06], [3.99, 6.74, 21.2], [5.11, 6.13, 21.39], [2.89, 6.07, 21.1], [1.28, 2.2, 22.18], [0.18, 2.87, 22.17], [2.41, 2.83, 22.17], [1.27, 0.91, 22.24], [1.47, 5.12, 23.19], [3.92, 0.86, 23.1], [4.16, 5.23, 24.5], [4.09, 6.51, 24.46], [5.08, 7.24, 25.02], [3.24, 7.15, 23.82], [3.2, 6.75, 47.16], [4.9, 6.75, 46.9], [1.84, 0.05, 47.16], [4.04, 0.89, 46.59], [4.04, 8.15, 46.58], [0.16, 5.88, 45.55], [0.16, 7.61, 45.54], [2.41, 6.75, 45.01], [4.45, 0.06, 44.95], [0.93, 0.06, 44.88], [3.57, 0.06, 43.48], [1.77, 0.06, 43.36], [5.08, 6.73, 43.29], [2.82, 5.89, 42.78], [2.82, 7.6, 42.78], [1.4, 0.91, 41.79], [1.4, 8.12, 41.79], [4.46, 0.04, 41.27], [2.45, 6.76, 41.21], [0.65, 6.75, 41.1], [3.31, 6.75, 39.72], [5.11, 6.76, 39.61], [1.8, 0.04, 39.55], [4.06, 0.91, 39.03], [4.07, 8.12, 39.04], [0.16, 5.89, 38.04], [0.15, 7.6, 38.04], [2.42, 6.76, 37.53], [4.43, 0.04, 37.47], [0.91, 0.05, 37.36], [3.57, 0.05, 35.98], [1.77, 0.04, 35.86], [5.08, 6.75, 35.81], [2.82, 5.89, 35.29], [2.82, 7.6, 35.29], [1.4, 0.91, 34.3], [1.4, 8.12, 34.3], [4.46, 0.04, 33.78], [2.45, 6.76, 33.72], [0.65, 6.75, 33.61], [3.31, 6.75, 32.23], [5.11, 6.76, 32.12], [1.8, 0.04, 32.06], [4.06, 0.91, 31.55], [4.07, 8.12, 31.55], [0.15, 5.89, 30.55], [0.15, 7.6, 30.53], [2.41, 6.75, 30.05], [4.44, 0.06, 29.98], [0.91, 0.06, 29.85], [3.59, 0.07, 28.5], [1.8, 0.07, 28.38], [5.04, 6.58, 28.31], [2.8, 5.88, 27.76], [2.85, 7.61, 27.79], [1.45, 0.89, 26.72], [1.43, 8.16, 26.82], [4.49, 0.31, 26.36], [2.33, 6.78, 26.43], [0.64, 6.82, 26.18], [3.2, 2.29, 47.16], [4.9, 2.29, 46.9], [1.84, 4.51, 47.16], [4.04, 5.35, 46.59], [4.04, 3.69, 46.58], [0.16, 1.43, 45.55], [0.16, 3.15, 45.54], [2.41, 2.29, 45.01], [4.45, 4.52, 44.95], [0.93, 4.52, 44.88], [3.57, 4.52, 43.48], [1.77, 4.52, 43.36], [5.08, 2.27, 43.29], [2.82, 1.43, 42.78], [2.82, 3.14, 42.78], [1.4, 5.37, 41.79], [1.4, 3.66, 41.79], [4.46, 4.5, 41.27], [2.45, 2.3, 41.21], [0.65, 2.29, 41.1], [3.31, 2.29, 39.72], [5.11, 2.3, 39.61], [1.8, 4.5, 39.55], [4.06, 5.37, 39.03], [4.07, 3.66, 39.04], [0.16, 1.43, 38.04], [0.15, 3.14, 38.04], [2.42, 2.3, 37.53], [4.43, 4.5, 37.47], [0.91, 4.51, 37.36], [3.57, 4.51, 35.98], [1.77, 4.5, 35.86], [5.08, 2.29, 35.81], [2.82, 1.43, 35.29], [2.82, 3.14, 35.29], [1.4, 5.37, 34.3], [1.4, 3.66, 34.3], [4.46, 4.5, 33.78], [2.45, 2.3, 33.72], [0.65, 2.29, 33.61], [3.31, 2.29, 32.23], [5.11, 2.3, 32.12], [1.8, 4.5, 32.06], [4.06, 5.37, 31.55], [4.07, 3.66, 31.55], [0.16, 1.43, 30.55], [0.16, 3.14, 30.55], [2.45, 2.28, 30.05], [4.41, 4.51, 29.96], [0.89, 4.51, 29.82], [3.56, 4.51, 28.42], [1.74, 4.5, 28.31], [5.18, 2.38, 28.33], [2.81, 1.44, 27.81], [2.79, 3.13, 27.78], [1.37, 5.36, 26.66], [1.41, 3.67, 26.62], [4.26, 3.88, 25.98], [2.41, 2.25, 26.28], [0.63, 2.23, 26.09]], "relaxed_positions_A": [[0.22, 1.58, 6.62], [2.45, 1.58, 6.64], [1.33, 2.24, 6.6], [1.34, 3.52, 6.61], [1.33, 8.27, 7.57], [3.99, 3.58, 7.47], [3.99, 8.02, 8.45], [3.99, 6.72, 8.46], [5.11, 6.09, 8.45], [2.87, 6.09, 8.43], [0.22, 2.82, 9.65], [2.45, 2.82, 9.66], [1.33, 2.18, 9.65], [1.33, 0.89, 9.7], [1.33, 5.2, 10.58], [3.99, 0.74, 10.68], [3.99, 5.34, 11.63], [3.99, 6.64, 11.68], [5.11, 7.28, 11.68], [2.87, 7.28, 11.68], [1.33, 2.28, 12.74], [0.21, 1.63, 12.74], [2.45, 1.63, 12.74], [1.33, 3.58, 12.79], [1.33, 8.17, 13.75], [3.99, 3.71, 13.8], [3.99, 8.04, 14.77], [3.99, 6.74, 14.82], [5.11, 6.09, 14.82], [2.87, 6.09, 14.82], [0.21, 2.82, 15.87], [2.45, 2.82, 15.87], [1.33, 2.18, 15.87], [1.33, 0.88, 15.92], [1.33, 5.21, 16.89], [3.99, 0.75, 16.94], [3.99, 5.34, 17.9], [3.99, 6.64, 17.95], [5.11, 7.28, 17.95], [2.87, 7.28, 17.95], [0.21, 1.63, 19.01], [2.45, 1.63, 19.01], [1.33, 2.28, 19.01], [1.33, 3.57, 19.07], [1.32, 8.18, 20.0], [3.99, 3.7, 20.1], [3.98, 8.04, 21.01], [4.0, 6.75, 21.05], [5.13, 6.12, 21.08], [2.89, 6.09, 20.99], [1.22, 2.13, 22.21], [0.12, 2.79, 22.24], [2.35, 2.74, 22.16], [1.2, 0.83, 22.28], [1.46, 5.3, 23.14], [3.8, 0.67, 23.23], [4.5, 4.95, 24.5], [4.02, 6.15, 24.75], [6.16, 7.07, 24.98], [3.75, 6.9, 23.76], [4.2, 6.47, 47.06], [5.89, 6.47, 46.8], [2.83, -0.23, 47.07], [5.03, 0.61, 46.5], [5.03, 7.87, 46.49], [1.15, 5.61, 45.45], [1.15, 7.34, 45.45], [3.4, 6.47, 44.92], [5.44, -0.22, 44.85], [1.92, -0.22, 44.78], [4.56, -0.22, 43.39], [2.76, -0.22, 43.27], [6.08, 6.45, 43.19], [3.81, 5.62, 42.69], [3.81, 7.32, 42.69], [2.39, 0.63, 41.69], [2.4, 7.84, 41.69], [5.45, -0.24, 41.18], [3.44, 6.48, 41.12], [1.64, 6.47, 41.01], [4.31, 6.47, 39.63], [6.1, 6.48, 39.51], [2.79, -0.24, 39.46], [5.05, 0.63, 38.94], [5.06, 7.84, 38.94], [1.15, 5.61, 37.95], [1.15, 7.32, 37.95], [3.41, 6.48, 37.43], [5.42, -0.24, 37.38], [1.9, -0.23, 37.26], [4.56, -0.23, 35.88], [2.76, -0.24, 35.77], [6.07, 6.47, 35.71], [3.82, 5.61, 35.2], [3.81, 7.32, 35.2], [2.39, 0.63, 34.2], [2.4, 7.84, 34.2], [5.45, -0.24, 33.69], [3.44, 6.48, 33.63], [1.64, 6.47, 33.52], [4.31, 6.47, 32.14], [6.1, 6.48, 32.03], [2.79, -0.24, 31.97], [5.05, 0.63, 31.45], [5.06, 7.84, 31.46], [1.14, 5.61, 30.47], [1.14, 7.32, 30.45], [3.41, 6.47, 29.91], [5.46, -0.21, 29.88], [1.93, -0.22, 29.78], [4.63, -0.21, 28.38], [2.85, -0.22, 28.32], [6.04, 6.26, 28.19], [3.77, 5.6, 27.68], [3.87, 7.32, 27.7], [2.47, 0.6, 26.65], [2.51, 7.87, 26.76], [5.65, -0.29, 26.16], [3.42, 6.44, 26.19], [1.62, 6.62, 26.07], [4.2, 2.01, 47.06], [5.89, 2.01, 46.8], [2.83, 4.23, 47.07], [5.03, 5.07, 46.5], [5.03, 3.41, 46.49], [1.15, 1.15, 45.45], [1.15, 2.88, 45.45], [3.4, 2.01, 44.92], [5.44, 4.24, 44.85], [1.92, 4.24, 44.78], [4.56, 4.24, 43.39], [2.76, 4.24, 43.27], [6.08, 1.99, 43.19], [3.81, 1.16, 42.69], [3.81, 2.86, 42.69], [2.39, 5.09, 41.69], [2.4, 3.38, 41.69], [5.45, 4.22, 41.18], [3.44, 2.02, 41.12], [1.64, 2.01, 41.01], [4.31, 2.01, 39.63], [6.1, 2.02, 39.51], [2.79, 4.22, 39.46], [5.05, 5.09, 38.94], [5.06, 3.38, 38.94], [1.15, 1.15, 37.95], [1.15, 2.86, 37.95], [3.41, 2.02, 37.43], [5.42, 4.22, 37.38], [1.9, 4.23, 37.26], [4.56, 4.23, 35.88], [2.76, 4.22, 35.77], [6.07, 2.01, 35.71], [3.82, 1.15, 35.2], [3.81, 2.86, 35.2], [2.39, 5.09, 34.2], [2.4, 3.38, 34.2], [5.45, 4.22, 33.69], [3.44, 2.02, 33.63], [1.64, 2.01, 33.52], [4.31, 2.01, 32.14], [6.1, 2.02, 32.03], [2.79, 4.22, 31.97], [5.05, 5.09, 31.45], [5.06, 3.38, 31.46], [1.16, 1.15, 30.48], [1.14, 2.86, 30.46], [3.4, 2.0, 29.95], [5.41, 4.24, 29.88], [1.89, 4.23, 29.77], [4.54, 4.23, 28.37], [2.73, 4.25, 28.28], [6.07, 1.96, 28.24], [3.82, 1.16, 27.73], [3.77, 2.86, 27.74], [2.28, 5.11, 26.66], [2.31, 3.41, 26.64], [5.17, 3.8, 25.99], [3.34, 2.04, 26.25], [1.62, 1.96, 26.09]], "largest_force_eV_per_A": 0.135}, "notes_on_the_results": {"warnings": ["The slab of MgB₄ carries a field, by which its levels are put 0.24 eV higher at the interface than in its middle. The values are less sure for that.", "The joined cell has next to no gap in r²SCAN, so the offsets depend on how the states there are filled.", "The joined cell has rearranged, moving an atom of O in BaCO₃ by 1.3 Å, and another search could end elsewhere.", "The crystals have begun to react or mix, and the values include that. These atoms have lost at least half of their shortest bonds to their own crystal, and are bonded to the other: 1 O of BaCO₃ (from C to B)."]}, "run_times": ["structure search with the learned potential PET-MAD and D3 (180 atoms): 395 s on 16 vCPUs (AMD EPYC).", "r²SCAN+rVV10 potentials and edges of a bulk crystal in our DFT code, 2 runs (20 atoms): 4 to 6 s each on 16 vCPUs (AMD EPYC).", "HSE06 band edges of a bulk crystal in our DFT code, 2 runs (20 atoms): 6 to 8 s each on 16 vCPUs (AMD EPYC).", "r²SCAN+rVV10 relaxation of a slab in our DFT code, 8 runs (60 to 180 atoms): 66 to 1,322 s each on 16 vCPUs (Intel Xeon).", "r²SCAN+rVV10 single point of a slab in our DFT code, 5 runs (60 to 180 atoms): 35 to 685 s each on 16 vCPUs (Intel Xeon)."]}